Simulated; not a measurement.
{"material": "Pm-3m YMg(110) on P2₁/m ZrS₃(001)", "family": "metals on semiconductors and insulators", "design": {"substrate": "ZrS3", "film": "YMg", "fit": 1}, "method": "One abrupt interface between two stoichiometric slabs in vacuum, at 0 K, with the film strained to the substrate. Indices are on the axes of each space group's standard setting. Each crystal was relaxed beforehand in r²SCAN+rVV10 in VASP. The learned potential PET-MAD ranked its faces and endings, and with D3 chose the arrangement, and but for magnetic metals and some other magnets set the film's thinning and inner displacements and each slab's far face, which DFT holds as they are. r²SCAN+rVV10 in our DFT code (PAW, 480 eV, dipole correction) relaxed up to 6 Å on each side of the interface, and the same atoms of each slab alone, for up to three pairs of endings. The values are those of the pair with the highest work of separation less the cost of its two cuts, which is the potential's less what the bare slabs gain in DFT. Band edges are those of the unstrained bulk crystals in HSE06, plus any spin–orbit shift from r²SCAN in VASP, lined up by the atoms' potentials in each slab's middle, and followed to the interface along any field there.", "check_against_measurements": {"summary": "The barriers were compared with published measurements on 249 pairs, whatever face was measured and with a pair's two barriers related by its measured gap, and were 0.45 eV off for electrons and 0.53 for holes (root mean square), with the largest misses on wide gaps. Their differences between two substrates under one metal beat predicting none, though for electrons only narrowly without the gaps of over 5 eV, but those between two metals on one substrate didn't: they were 0.44 eV off against 0.38, though 70% of those measured at 0.2 eV or more had the right sign. The works were compared with those of 62 pairs, mostly from liquid drops on ceramics or glass and then raised by 28% (the median by which the solid metals' calculated surface energies exceed their liquids' measured surface tensions), and were 0.76 J/m² too high on average, most of all on nitrides, SiC and diamond, and their differences were worse than predicting none (1.04 against 0.54 J/m²). The dipole is unchecked. Where two metals' barriers were calculated to differ by 0.65 eV or more, the measured difference was typically a third of that, so a ranking of metals is the calculation's, and may not hold in real contacts. The 25 electron barriers that were calculated at 0.6 eV or less, with 1.5 eV or more for holes, were 0.5 eV too low on average. About a fifth of the library was added after this comparison: most of its magnets, ordered alloys and semimetals, every crystal of over 24 atoms, and those with Pr, Nd or a noble gas. Eleven electron barriers with those metals, seven of them Cr's, were then 0.77 eV off, or 0.43 without Cr on BN, which was 2.2 eV too low. Three more were stopped unfinished.", "properties": {"electron barrier": {"bar": "missed, with an error in a change of substrate of 0.63 eV, against a bar of 0.40 and 1.31 for predicting no change", "least_change_taken_as_resolved": "0.65 eV"}, "hole barrier": {"bar": "missed, with an error in a change of substrate of 0.80 eV, against a bar of 0.40 and 1.71 for predicting no change", "least_change_taken_as_resolved": "0.8 eV"}}, "failed": {"a barrier's change between two metals on one substrate": "an error of 0.44 eV, against a bar of 0.40 and 0.38 for predicting no change", "work of separation": "an error in a change of 1.04 J/m², against a bar of 0.45 and 0.54 for predicting no change"}}, "known_limit": "Against measurements of liquid metals on crystals with a gap, this method's works of separation did worse than predicting no change. They are those of ideal, clean faces, and can be many times the measured ones, above all on diamond, SiC and nitrides.", "warnings": ["Nothing tests how far the two crystals would react in time, or whether this interface could be grown. Other faces, endings or oxygen contents can give very different values."], "caution": "Some of these results are doubtful; see the notes after them.", "substrate": {"formula": "ZrS3", "space_group": "P2_1/m", "lattice_lengths_A": [5.143, 3.637, 9.022], "face": "(001)", "cells_in_the_ending": 1, "outer_planes_before_relaxing": "S₂, Zr at 1.6 Å, S at 2.5 Å", "on_the_relaxed_bare_face": "each element's outermost atom lies at a depth of 0.0 Å for S and 1.6 Å for Zr", "hse06_gap_eV": 1.97, "r2scan_rvv10_gap_without_spin_orbit_coupling_eV": 1.43, "spin_orbit_coupling_included": true, "bare_ionisation_energy_eV": 6.6, "bare_electron_affinity_eV": 4.64}, "film": {"formula": "YMg", "space_group": "Pm-3m", "lattice_lengths_A": [3.802, 3.802, 3.802], "face": "(110)", "cells_in_the_ending": 1, "outer_planes_before_relaxing": "YMg, YMg at 2.7 Å", "on_the_relaxed_bare_face": "each element's outermost atom lies at a depth of 0.0 Å for Mg and 0.3 Å for Y", "note": "The lattice lengths are the unstrained crystal's, and the bare levels the strained film's.", "bare_work_function_eV": 3.91}, "fit": "1 cell of YMg(110) on 1 of ZrS₃(001), with [001] along [010], in 18.7 Å² and 34 atoms; the film is strained by −4.4% and −4.4% in the plane and +1.8% along its normal", "values": {"electron_barrier_eV": 0.11, "hole_barrier_eV": 1.86, "work_of_separation_J_per_m2": 2.77, "shortest_distance_across_A": 2.62, "interface_dipole_eV": -0.84}, "standard_errors": {"electron_barrier_eV": 0.2, "hole_barrier_eV": 0.2, "interface_dipole_eV": 0.2}, "definitions": {"electron_barrier_eV": "The substrate's conduction edge less the Fermi level.", "hole_barrier_eV": "The Fermi level less the substrate's valence edge.", "work_of_separation_J_per_m2": "The energy to part the interface into two relaxed slabs, with the film still strained.", "shortest_distance_across_A": "The shortest distance between an atom of the substrate and one of the film.", "interface_dipole_eV": "How far joining raises the film's levels against the substrate's, from where a common vacuum level puts them.", "standard_errors": "Rough allowances for tied endings, a field in a slab, charge in r²SCAN's bands or a semimetal's gap on the k-mesh. They aren't statistical, and leave out the method's own error."}, "search": ["the learned potential PET-MAD, with D3's dispersion, relaxed 32 placings, and has a work of separation of 2.82 J/m² for this one", "ZrS₃ ends, before relaxing and in one cell of its face, in S₂, Zr at 1.6 Å, S at 2.5 Å", "YMg ends, before relaxing and in one cell of its face, in YMg, YMg at 2.7 Å"], "other_endings": [], "bonding": "shortest distance across 2.62 Å (Mg–S, the film's atom first); contacts within 1.17 times their covalent radii and 0.7 Å of both atoms' shortest: Mg–S 10.7 per nm² at 2.62–2.63 Å, Y–S 21.4 per nm² at 2.81 Å, Y–Zr 5.3 per nm² at 3.32 Å", "structure": {"cell_A": [[3.637, 0.0, 0.0], [0.0, 5.143, 0.0], [0.0, 0.0, 50.4]], "symbols": "S S Zr S S Zr S S S S Zr S S Zr S S S S Zr S S Zr S S Y Mg Y Mg Y Mg Y Mg Y Mg", "substrate_atoms": 24, "positions_from_the_learned_potential_A": [[0.91, 5.06, 6.82], [0.9, 1.98, 6.83], [2.73, 0.95, 8.4], [2.73, 3.52, 9.31], [0.91, 0.94, 10.26], [0.91, 3.52, 11.17], [2.73, 2.47, 12.73], [2.73, 4.54, 12.75], [0.91, 1.09, 15.77], [0.91, 3.15, 15.79], [2.73, 2.11, 17.35], [2.73, 4.68, 18.25], [0.91, 2.11, 19.22], [0.91, 4.68, 20.12], [2.73, 3.64, 21.68], [2.73, 0.56, 21.7], [0.91, 2.25, 24.72], [0.91, 4.31, 24.74], [2.73, 3.27, 26.3], [2.73, 0.7, 27.24], [0.91, 3.27, 28.18], [0.91, 0.7, 29.07], [2.73, 4.55, 30.66], [2.73, 1.98, 30.66], [0.91, 0.69, 43.43], [2.73, 3.26, 43.58], [0.91, 3.27, 40.86], [2.73, 0.7, 40.76], [0.91, 0.7, 38.09], [2.73, 3.27, 38.09], [0.91, 3.26, 35.48], [2.73, 0.68, 35.2], [0.91, 0.69, 32.39], [2.73, 3.26, 32.96]], "relaxed_positions_A": [[0.91, 5.06, 6.82], [0.9, 1.98, 6.83], [2.73, 0.95, 8.4], [2.73, 3.52, 9.31], [0.91, 0.94, 10.26], [0.91, 3.52, 11.17], [2.73, 2.47, 12.73], [2.73, 4.54, 12.75], [0.91, 1.09, 15.77], [0.91, 3.15, 15.79], [2.73, 2.11, 17.35], [2.73, 4.68, 18.25], [0.91, 2.11, 19.22], [0.91, 4.68, 20.12], [2.73, 3.64, 21.68], [2.73, 0.56, 21.7], [0.91, 2.25, 24.72], [0.91, 4.31, 24.74], [2.73, 3.27, 26.3], [2.73, 0.7, 27.2], [0.91, 3.27, 28.17], [0.91, 0.7, 29.06], [2.73, 4.57, 30.66], [2.73, 1.97, 30.66], [0.91, 0.69, 43.49], [2.73, 3.26, 43.64], [0.9, 3.27, 40.91], [2.73, 0.7, 40.82], [0.91, 0.7, 38.15], [2.73, 3.27, 38.15], [0.91, 3.26, 35.47], [2.73, 0.69, 35.2], [0.91, 0.7, 32.38], [2.73, 3.27, 32.94]], "largest_force_eV_per_A": 0.012}, "notes_on_the_results": {"warnings": ["The Fermi level has reached r²SCAN's own conduction band, whose carriers hold it back, so the barriers are less sure. The edges are read just behind the relaxed atoms."]}, "run_times": ["structure search with the learned potential PET-MAD and D3 (34 atoms): 77 s on 16 vCPUs (AMD EPYC).", "r²SCAN+rVV10 potentials and edges of a bulk crystal in our DFT code (8 atoms): 8 s on 16 vCPUs (AMD EPYC).", "HSE06 band edges of a bulk crystal in our DFT code (8 atoms): 9 s on 16 vCPUs (AMD EPYC).", "r²SCAN+rVV10 relaxation of a slab in our DFT code, 3 runs (10 to 34 atoms): 34 to 137 s each on 16 vCPUs (AMD EPYC, Intel Xeon).", "r²SCAN+rVV10 single point of a slab in our DFT code, 3 runs (10 to 34 atoms): 9 to 131 s each on 16 vCPUs (AMD EPYC, Intel Xeon)."]}